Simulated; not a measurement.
{"property": "segregation of a dopant, solute or vacancy to a planar fault", "host": "SiC", "host_structure": "zinc-blende", "fault": "coherent twin boundary on (1 1 1)", "guest": "In on a site of Si, at a charge of −1", "series": ["Guests on sites of Si at the coherent twin boundary on (1 1 1) in zinc-blende SiC"], "definition": "A segregation energy is that of the cell with the guest at a site, less that with it at the reference, 8.5 Å from the fault's middle. A negative one means that the fault binds the guest. The twin is a rotated one, which keeps the crystal's polarity. The cell has a uniform background of opposite charge, and no free carriers. The record is for this charge alone, which needn't be the stable one. The fault is polar: in r²SCAN an electron's potential energy steps by +0.128 eV across it, as the height rises towards the cation face. So a negative guest lies 0.128 eV higher anywhere above the fault, until free carriers screen the step. Its energies are shifted to count from the crystal on the other side, with the repeated cell's own field taken out. Every method takes r²SCAN's step, so they agree more than they otherwise would.", "method": "r²SCAN, with plane waves and PAW, in a fixed periodic cell of 336 sites, in which the faults lie 18 Å apart and the guest 10.7 Å from its images. The learned potential PET-MAD, which knows no charge, relaxed 24 starts, with the guest or its neighbours pushed off each site. r²SCAN relaxed every atom, from each ideal site, shaken and without symmetry. The plane waves faded out smoothly about a cutoff of 390 eV, with Gaussian smearing of 0.01 eV, and energies are taken to zero width. The k-mesh was 2×2×1, shifted off Γ. The DFT code's search for lower electronic states ran on each final structure, and included magnetic ones. HSE06 and PBEsol repeated the main sites as single points on r²SCAN's structures, at 390 and 390 eV. The structures were scaled by 1.000 for PBEsol, which brings the pure host to that functional's own volume. There is no spin–orbit coupling, and no vibration or temperature. Neighbours are listed out to 2.30 Å, or to 1.22 times the nearest one's distance if that is more.", "known_errors": "No segregation energy has been checked against a measurement. Wider or longer cells moved ten guests' energies by 0.003 eV (3%) on average, and at most by 0.019. A search with about three times the starts, and harder shakes, changed one of 32 cases drawn at random by over 0.01 eV: an interstitial H, by 0.08. None of those guests had a lone pair.", "segregation_energy_on_the_site_nearest_the_fault's_middle_eV": {"r2SCAN": -0.027, "HSE06": -0.029, "PBEsol": -0.024}, "agreement": "The methods agree on the sign. They span 0.005, or 19% of their mean size.", "sites": [{"height_ang": -0.95, "segregation_energy_eV": {"r2SCAN": -0.027, "HSE06": -0.029, "PBEsol": -0.024}, "r2SCAN": {"without_the_guest": {"stacking": "hexagonal", "neighbours_ang": "3 C at 1.888, 1 C at 1.893", "bader_charge_e": 2.88}, "neighbours_ang": "3 C at 2.124, 1 C at 2.131", "move_off_the_site_ang": 0.0, "bader_charge_e": 1.24, "gap_on_a_mesh_that_misses_the_band_edges_eV": 1.67}}, {"height_ang": 1.57, "segregation_energy_eV": {"r2SCAN": 0.078, "HSE06": 0.084, "PBEsol": 0.097}, "r2SCAN": {"without_the_guest": {"stacking": "cubic", "neighbours_ang": "4 C at 1.885", "bader_charge_e": 2.9}, "neighbours_ang": "1 C at 2.125, 3 C at 2.130", "move_off_the_site_ang": 0.01, "bader_charge_e": 1.27, "gap_on_a_mesh_that_misses_the_band_edges_eV": 1.67}}, {"height_ang": -3.47, "segregation_energy_eV": {"r2SCAN": -0.006}, "r2SCAN": {"without_the_guest": {"stacking": "cubic", "neighbours_ang": "4 C at 1.886", "bader_charge_e": 2.89}, "neighbours_ang": "3 C at 2.122, 1 C at 2.131", "move_off_the_site_ang": 0.0, "bader_charge_e": 1.24, "gap_on_a_mesh_that_misses_the_band_edges_eV": 1.64}}, {"height_ang": 4.09, "segregation_energy_eV": {"r2SCAN": 0.13}, "r2SCAN": {"without_the_guest": {"stacking": "cubic", "neighbours_ang": "4 C at 1.886", "bader_charge_e": 2.89}, "neighbours_ang": "3 C at 2.123, 1 C at 2.129", "move_off_the_site_ang": 0.01, "bader_charge_e": 1.24, "gap_on_a_mesh_that_misses_the_band_edges_eV": 1.59}}, {"height_ang": 6.6, "segregation_energy_eV": {"r2SCAN": 0.129}, "r2SCAN": {"without_the_guest": {"stacking": "cubic", "neighbours_ang": "4 C at 1.886", "bader_charge_e": 2.89}, "neighbours_ang": "3 C at 2.123, 1 C at 2.130", "move_off_the_site_ang": 0.0, "bader_charge_e": 1.24, "gap_on_a_mesh_that_misses_the_band_edges_eV": 1.56}}, {"height_ang": -8.5, "role": "the reference", "stands_at_eV": 0.0, "r2SCAN": {"without_the_guest": {"stacking": "cubic", "neighbours_ang": "4 C at 1.886", "bader_charge_e": 2.89}, "neighbours_ang": "3 C at 2.123, 1 C at 2.130", "move_off_the_site_ang": 0.0, "bader_charge_e": 1.24, "gap_on_a_mesh_that_misses_the_band_edges_eV": 1.56}}], "clean_fault_r2SCAN": {"energy_mJ_per_m2": -2.4, "expansion_along_the_normal_ang": 0.007, "volume_for_each_site_ang3": 10.34}, "perfect_crystal_r2SCAN": {"space_group": "F-43m (216)", "unstrained_cell_to_which_the_indices_refer": {"a_ang": 4.356, "b_ang": 4.356, "c_ang": 4.356, "alpha": 90.0, "beta": 90.0, "gamma": 90.0}, "bulk_modulus_at_fixed_shape_and_sites_GPa": 227, "unstrained_gap_eV": 1.72}, "structures_r2SCAN": {"about": "The atoms are those nearest the guest, in Å from it, with z along the fault's normal.", "cell_ang": [[9.241, -5.336, 0.0], [0.0, 10.671, 0.0], [0.0, 0.0, 35.227]], "at_a_height_of_-0.95_ang": ["In 0.000 0.000 0.000", "C 1.731 1.000 -0.719", "C 0.000 -1.999 -0.719", "C -1.731 1.000 -0.719", "C 0.000 0.000 2.131", "Si 1.577 2.682 -0.019", "Si 3.112 0.025 -0.019", "Si -1.534 -2.707 -0.019", "Si 1.534 -2.707 -0.019", "Si -3.112 0.025 -0.019", "Si -1.577 2.682 -0.019", "Si 1.543 0.891 2.559", "Si 0.000 -1.782 2.559", "Si -1.544 0.891 2.559", "Si -1.571 0.907 -2.540", "Si 1.572 0.907 -2.540", "Si 0.000 -1.815 -2.540"], "at_the_reference": ["In 0.000 0.000 0.000", "C 1.731 1.000 -0.714", "C 0.000 -1.999 -0.714", "C -1.731 1.000 -0.714", "C 0.000 0.000 2.130", "Si 1.574 2.685 -0.018", "Si 3.112 0.021 -0.018", "Si -1.538 -2.705 -0.018", "Si 1.538 -2.705 -0.018", "Si -3.112 0.021 -0.018", "Si -1.574 2.685 -0.018", "Si -1.542 -0.890 2.554", "Si 1.543 -0.890 2.554", "Si 0.000 1.781 2.554", "Si 1.573 0.908 -2.536", "Si 0.000 -1.816 -2.536", "Si -1.572 0.908 -2.536"]}, "run_times": ["r²SCAN relaxation of the perfect crystal, in the DFT code (2 atoms): 8 s on 8 vCPUs (AMD EPYC).", "r²SCAN relaxation of a fault, with single points of it and of the perfect crystal, in the DFT code, 2 runs (28 to 56 atoms): 40 to 128 s each on 16 vCPUs (AMD EPYC).", "a search of a guest's sites and forms on the learned potential PET-MAD (336 atoms): 299 s on 16 vCPUs (AMD EPYC).", "r²SCAN runs of the wide cell without a guest, in the DFT code, 2 runs (336 atoms): 25 to 84 s each on 16 vCPUs (AMD EPYC, Intel Xeon).", "r²SCAN relaxation and single point of a guest at one site, in the DFT code, 6 runs (336 atoms): 247 to 511 s each on 16 vCPUs (Intel Xeon).", "HSE06 single points on r²SCAN's structures, in the DFT code (336 atoms): 1,998 s on 32 vCPUs (AMD EPYC 9755).", "PBEsol search for the perfect crystal's volume, in the DFT code (2 atoms): 3 s on 8 vCPUs (AMD EPYC).", "PBEsol single points on r²SCAN's structures, in the DFT code, 3 runs (336 atoms): 139 to 235 s each on 16 vCPUs (AMD EPYC, AMD EPYC 9755, Intel Xeon 6975P-C)."]}